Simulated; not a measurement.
{"series": "Thermal ALD on ZrSi₂(021) with SiH2Cl2", "what_changes": "the metal's precursor", "about": "These values are gathered from the members' own records, and the series may have further members that aren't given here. A pair of members is compared in the methods that have both. The methods disagree on it if two put it in opposite orders, each by more than any stated margin, and it's otherwise too close to tell if one is within that margin. Signs are counted likewise. A percentage is null where the mean size is within the margin. Agreement between methods doesn't show that they're right.", "quantities": [{"quantity": "the lowest temperature at which the film grows, limited or not, in K", "methods_and_checks": ["Our own mean-field simulations of thermal ALD on one face of the film, every 25 °C from 50 to 650 °C, with rate constants from plane-wave DFT: rev-vdW-DF2's structures and vibrations, and each functional's single points. Doses are 10 Pa of the precursor for 2 s and 100 Pa of each co-reactant for 10 s. optB88-vdW is close kin to rev-vdW-DF2, and RPBE has no dispersion, which can give a molecule a false barrier to landing. The model has only the film's own surface and buries free carbon only where a quantity says so, so it can miss the decomposition that ends a real window. It assumes that by-products never return, so that an uphill cycle can run, that a dose of Si or B limits itself, and that just one layer of a compound film can react in a cycle, and mixes freely. It also assumes that H and a co-reactant's own species don't crowd the precursor's, though in DFT's layers they do. Many windows rest on that, so a note gives rev-vdW-DF2's value with shared crowding where it differs. Each cycle has its own list of steps, whose choice can change a carbon-bearing precursor's growth hundreds of times, and decide whether there is any. A full layer can jam, since a step's products need their whole size in it, which can give a false lack of growth. Growth can be very sensitive to those sizes: making one residue 7% smaller cut one cycle's a hundredfold, and giving fragments that differ only in H their own sizes, in place of one, moved some onsets by over 200 K, in several functionals alike. Growth counts as the film's where it's near its composition, the precursor doesn't go on depositing with its residues, and no one foreign solid stays favoured, with over one atom a nm² of its foreign elements on the face, through all the doses (in unlimited growth, the precursor's) of the last cycle, or of most of the last ones where they swing. One usually is after some dose, so a real film may be impure. Growth doesn't count as self-limited where a longer dose of the precursor, or of a co-reactant with Al or Zn, was found to raise the deposit steeply, to several layers. All four functionals put every checked deposition from a halide, a carbonyl or RuO4 too far uphill, by about half of its enthalpy's mean size, so a lack of growth, or etching, may be false even where they agree. This model missed our pass mark against published processes (70% of each outcome right, and temperatures within 50 K, better than guessing their median and 75% in order). So did an earlier version, whose cases guided its changes. It ran at its own doses, on flat faces, and is fitted to no case, but wasn't built blind to any. Growth counted, self-limited or not, at any temperature that the paper tried, unless one foreign solid stayed favoured. The figures are rev-vdW-DF2's. Its new cases are too few for a pass. Of 6 processes that grew the metal, it grew it in 3, but all of those are just old cases with one more dose. In 6 that grew an oxide or a nitride, it grew no metal, but nothing else either. For 7 precursors, its temperatures of decomposition were a mean 219 K from the published ones (42% of the absolute temperature; +162 K with its sign), or 120 K (23%; +40 K) if their carbon can become graphite, against 85 K for guessing their median. Many of the published ones are only upper bounds, and one is disputed. On the old cases, which are no test of the changes, it grew the metal in 19 of the 24 that did (RPBE in 4, and rev-vdW-DF2 in 2 if every adsorbate crowds every other), and wrongly in 3 of the 11 that didn't. It was off by 78 K (16%; +58 K) in 18 lowest reported temperatures of growth, against 47 K for guessing, and by 267 K (50%; +255 K) in 8 of decomposition, or 126 K (24%; +37 K) with graphite, against 86 K. Temperatures outside 50 to 650 °C count as those ends, and without graphite 9 of the 15 precursors didn't decompose below 650 °C. Most of the processes that grew the metal burn the ligands of Ru, Rh or Ir, and none confirms the model's growth from a chloride, or of a silicide or an aluminide. The model also missed our pass mark on published processes for Co, Cu, Ni, Pt, W and four nitrides, with no silicide or aluminide among them. They were listed beforehand, but the model was then changed after runs on closely related cycles, and a few weren't calculated. In rev-vdW-DF2 it grew the metal in 13 of 15 that did (7 if every adsorbate crowds every other, and 4 in RPBE), though two of those were only a Cu precursor's own decomposition. The count stayed at 13 until more of nitrogen's steps were added, which made it 14, but that came after these results had been seen, so the gain is no test. It grew the metal in just 2 of 12 more that had been set aside as poorer tests. It grew a conducting nitride in 2 of 10 that did, and only from 450 °C. Of 28 that gave an oxide, another nitride or nothing, it wrongly grew the conductor in 11 (4 with that crowding), and nothing in 14. With O₂ or O₃ as the only co-reactant, all 12 processes of Co, Cu, Ni and W really gave oxides, but it gave the metal in 7. It was off by a mean 122 K (23% of the absolute temperature; +89 K with its sign) in 11 lowest reported temperatures of growth, most of all on the nitrides, against 79 K for guessing their median. In 11 temperatures of decomposition, many only bounds and none on Cu or Ni, it was off by 264 K (51%; +264 K), or 135 K (26%; +84 K) with graphite, against 66 K. Those figures count as 650 °C the 2 that didn't grow below that, and the 7 that didn't decompose (1 with graphite)."], "members": [{"member": "Zr(CH3)2Cp2", "note": "None up to 923 K in rev-vdW-DF2, r²SCAN+rVV10, optB88-vdW and RPBE. The precursor's carbon has no sink in the model's main runs, so any that stays shuts the face, and limits the growth by assumption. A lack of deposition by the precursor alone, or a window's upper end, is therefore no sign that it's stable. In the other limit, if its carbon can also become graphite with no barrier, which may be too easy, the precursor alone first goes on depositing at 500 °C in rev-vdW-DF2. Only bare C atoms and chains become graphite, so any other fragments can jam the face, and delay that by over 100 K. "}, {"member": "Zr(CH3O)(MeCp)2(CH3)", "note": "None up to 923 K in rev-vdW-DF2, r²SCAN+rVV10, optB88-vdW and RPBE. The precursor's carbon has no sink in the model's main runs, so any that stays shuts the face, and limits the growth by assumption. A lack of deposition by the precursor alone, or a window's upper end, is therefore no sign that it's stable. In the other limit, if its carbon can also become graphite with no barrier, which may be too easy, the precursor alone first goes on depositing at 500 °C in rev-vdW-DF2. Only bare C atoms and chains become graphite, so any other fragments can jam the face, and delay that by over 100 K. "}, {"member": "Zr(N(CH3)2)3Cp", "note": "None up to 923 K in rev-vdW-DF2, r²SCAN+rVV10, optB88-vdW and RPBE. The precursor's carbon has no sink in the model's main runs, so any that stays shuts the face, and limits the growth by assumption. A lack of deposition by the precursor alone, or a window's upper end, is therefore no sign that it's stable. In the other limit, if its carbon can also become graphite with no barrier, which may be too easy, the precursor alone still stops up to 650 °C in rev-vdW-DF2. Other residues, or fragments that don't reach bare C, can still shut the face, so that is no sign of stability either. "}, {"member": "Zr(N(CH3)2)4", "note": "None up to 923 K in rev-vdW-DF2, r²SCAN+rVV10, optB88-vdW and RPBE. The cycles already deposit from 523 K in rev-vdW-DF2 (solid C), 573 K in r²SCAN+rVV10 (solid C) and 548 K in optB88-vdW (solid C), and only the favouring of that solid keeps this from counting. How much of it would form wasn't calculated. Any metal from the precursor by itself grows at this compound face's rates, though it would soon cover the face, so such growth may be false. The precursor's carbon has no sink in the model's main runs, so any that stays shuts the face, and limits the growth by assumption. A lack of deposition by the precursor alone, or a window's upper end, is therefore no sign that it's stable. In the other limit, if its carbon can also become graphite with no barrier, which may be too easy, the precursor alone first goes on depositing at 225 °C in rev-vdW-DF2. Only bare C atoms and chains become graphite, so any other fragments can jam the face, and delay that by over 100 K. Growth counts as self-limited at 300 to 375, 450 to 475 and 625 to 650 °C in rev-vdW-DF2; 375 to 550 °C in r²SCAN+rVV10, though it's unlimited at a lower temperature. Only thresholds tell the two apart, so it may still rise in step with the dose. At 225 to 250 °C in rev-vdW-DF2; 250 to 300 °C in r²SCAN+rVV10; 175 and 250 to 275 °C in optB88-vdW the cycles don't settle, but swing, and their mean is given. Such swings need the model's uniform layer, and may not be real. In rev-vdW-DF2 at 275 °C a dose converts or removes nearly all of the main solid in the one layer within reach, so with a deeper reach it might go on. Near or below the simulated amounts of Cl* and N*, DFT's layers rebuild the face or react, so their saturation is unsure, and a real face may go on reacting."}, {"member": "ZrBr4", "note": "None up to 923 K in r²SCAN+rVV10, optB88-vdW and RPBE. With shared crowding, none. ", "rev-vdW-DF2": 898.0}, {"member": "ZrCl4", "note": "None up to 923 K in RPBE. With shared crowding, none. Near or below the simulated amounts of Cl*, DFT's layers rebuild the face or react, so their saturation is unsure, and a real face may go on reacting.", "rev-vdW-DF2": 748.0, "r²SCAN+rVV10": 798.0, "optB88-vdW": 773.0}, {"member": "ZrCp2Cl2", "note": "None up to 923 K in rev-vdW-DF2, r²SCAN+rVV10, optB88-vdW and RPBE. The precursor's carbon has no sink in the model's main runs, so any that stays shuts the face, and limits the growth by assumption. A lack of deposition by the precursor alone, or a window's upper end, is therefore no sign that it's stable. In the other limit, if its carbon can also become graphite with no barrier, which may be too easy, the precursor alone first goes on depositing at 400 °C in rev-vdW-DF2. Only bare C atoms and chains become graphite, so any other fragments can jam the face, and delay that by over 100 K. "}, {"member": "ZrCpCl3", "note": "None up to 923 K in rev-vdW-DF2, r²SCAN+rVV10, optB88-vdW and RPBE. With shared crowding, 923 K. The precursor's carbon has no sink in the model's main runs, so any that stays shuts the face, and limits the growth by assumption. A lack of deposition by the precursor alone, or a window's upper end, is therefore no sign that it's stable. In the other limit, if its carbon can also become graphite with no barrier, which may be too easy, the precursor alone first goes on depositing at 450 °C in rev-vdW-DF2. Only bare C atoms and chains become graphite, so any other fragments can jam the face, and delay that by over 100 K. Near or below the simulated amounts of Cl*, DFT's layers rebuild the face or react, so their saturation is unsure, and a real face may go on reacting."}, {"member": "ZrF4", "note": "None up to 923 K in optB88-vdW and RPBE. With shared crowding, none. In rev-vdW-DF2 ZrF4's dose is over 10,000 times its vapour pressure at 50 to 225 °C, so it would probably just condense there. The model doesn't let it, so any growth there may be false.", "rev-vdW-DF2": 723.0, "r²SCAN+rVV10": 673.0}, {"member": "ZrI4", "note": "None up to 923 K in RPBE. With shared crowding, 823 K. ", "rev-vdW-DF2": 798.0, "r²SCAN+rVV10": 823.0, "optB88-vdW": 823.0}], "agreement": {"all methods": {"on_each_member's_sign": {"agree": 3, "disagree": 0}, "on_each_pair's_order": {"agree": 1, "disagree": 0, "too_close_to_tell": 2}}, "r²SCAN+rVV10 against rev-vdW-DF2": {"on_each_member's_sign": {"agree": 3, "disagree": 0}, "on_each_pair's_order": {"agree": 1, "disagree": 0, "too_close_to_tell": 2}, "mean_difference": 8.33, "mean_absolute_difference_as_percent_of_the_mean_size": 5.5, "mean_absolute_difference_in_changes_between_members_as_percent_of_their_mean_size": 133.3}, "optB88-vdW against rev-vdW-DF2": {"on_each_member's_sign": {"agree": 2, "disagree": 0}, "on_each_pair's_order": {"agree": 1, "disagree": 0}, "mean_absolute_difference_as_percent_of_the_mean_size": 3.2, "mean_absolute_difference_in_changes_between_members_as_percent_of_their_mean_size": 0.0}}}, {"quantity": "the lowest temperature at which one dose of the precursor by itself leaves a C atom a nm² in broken ligands, in K", "methods_and_checks": ["Our own mean-field simulations of thermal ALD on one face of the film, every 25 °C from 50 to 650 °C, with rate constants from plane-wave DFT: rev-vdW-DF2's structures and vibrations, and each functional's single points. Doses are 10 Pa of the precursor for 2 s and 100 Pa of each co-reactant for 10 s. optB88-vdW is close kin to rev-vdW-DF2, and RPBE has no dispersion, which can give a molecule a false barrier to landing. The model has only the film's own surface and buries free carbon only where a quantity says so, so it can miss the decomposition that ends a real window. It assumes that by-products never return, so that an uphill cycle can run, that a dose of Si or B limits itself, and that just one layer of a compound film can react in a cycle, and mixes freely. It also assumes that H and a co-reactant's own species don't crowd the precursor's, though in DFT's layers they do. Many windows rest on that, so a note gives rev-vdW-DF2's value with shared crowding where it differs. Each cycle has its own list of steps, whose choice can change a carbon-bearing precursor's growth hundreds of times, and decide whether there is any. A full layer can jam, since a step's products need their whole size in it, which can give a false lack of growth. Growth can be very sensitive to those sizes: making one residue 7% smaller cut one cycle's a hundredfold, and giving fragments that differ only in H their own sizes, in place of one, moved some onsets by over 200 K, in several functionals alike. Growth counts as the film's where it's near its composition, the precursor doesn't go on depositing with its residues, and no one foreign solid stays favoured, with over one atom a nm² of its foreign elements on the face, through all the doses (in unlimited growth, the precursor's) of the last cycle, or of most of the last ones where they swing. One usually is after some dose, so a real film may be impure. Growth doesn't count as self-limited where a longer dose of the precursor, or of a co-reactant with Al or Zn, was found to raise the deposit steeply, to several layers. All four functionals put every checked deposition from a halide, a carbonyl or RuO4 too far uphill, by about half of its enthalpy's mean size, so a lack of growth, or etching, may be false even where they agree. This model missed our pass mark against published processes (70% of each outcome right, and temperatures within 50 K, better than guessing their median and 75% in order). So did an earlier version, whose cases guided its changes. It ran at its own doses, on flat faces, and is fitted to no case, but wasn't built blind to any. Growth counted, self-limited or not, at any temperature that the paper tried, unless one foreign solid stayed favoured. The figures are rev-vdW-DF2's. Its new cases are too few for a pass. Of 6 processes that grew the metal, it grew it in 3, but all of those are just old cases with one more dose. In 6 that grew an oxide or a nitride, it grew no metal, but nothing else either. For 7 precursors, its temperatures of decomposition were a mean 219 K from the published ones (42% of the absolute temperature; +162 K with its sign), or 120 K (23%; +40 K) if their carbon can become graphite, against 85 K for guessing their median. Many of the published ones are only upper bounds, and one is disputed. On the old cases, which are no test of the changes, it grew the metal in 19 of the 24 that did (RPBE in 4, and rev-vdW-DF2 in 2 if every adsorbate crowds every other), and wrongly in 3 of the 11 that didn't. It was off by 78 K (16%; +58 K) in 18 lowest reported temperatures of growth, against 47 K for guessing, and by 267 K (50%; +255 K) in 8 of decomposition, or 126 K (24%; +37 K) with graphite, against 86 K. Temperatures outside 50 to 650 °C count as those ends, and without graphite 9 of the 15 precursors didn't decompose below 650 °C. Most of the processes that grew the metal burn the ligands of Ru, Rh or Ir, and none confirms the model's growth from a chloride, or of a silicide or an aluminide. The model also missed our pass mark on published processes for Co, Cu, Ni, Pt, W and four nitrides, with no silicide or aluminide among them. They were listed beforehand, but the model was then changed after runs on closely related cycles, and a few weren't calculated. In rev-vdW-DF2 it grew the metal in 13 of 15 that did (7 if every adsorbate crowds every other, and 4 in RPBE), though two of those were only a Cu precursor's own decomposition. The count stayed at 13 until more of nitrogen's steps were added, which made it 14, but that came after these results had been seen, so the gain is no test. It grew the metal in just 2 of 12 more that had been set aside as poorer tests. It grew a conducting nitride in 2 of 10 that did, and only from 450 °C. Of 28 that gave an oxide, another nitride or nothing, it wrongly grew the conductor in 11 (4 with that crowding), and nothing in 14. With O₂ or O₃ as the only co-reactant, all 12 processes of Co, Cu, Ni and W really gave oxides, but it gave the metal in 7. It was off by a mean 122 K (23% of the absolute temperature; +89 K with its sign) in 11 lowest reported temperatures of growth, most of all on the nitrides, against 79 K for guessing their median. In 11 temperatures of decomposition, many only bounds and none on Cu or Ni, it was off by 264 K (51%; +264 K), or 135 K (26%; +84 K) with graphite, against 66 K. Those figures count as 650 °C the 2 that didn't grow below that, and the 7 that didn't decompose (1 with graphite)."], "members": [{"member": "Zr(CH3)2Cp2", "note": "None up to 923 K in RPBE. Perhaps lower in rev-vdW-DF2, r²SCAN+rVV10 and optB88-vdW. The precursor's carbon has no sink in the model's main runs, so any that stays shuts the face, and limits the growth by assumption. A lack of deposition by the precursor alone, or a window's upper end, is therefore no sign that it's stable. In the other limit, if its carbon can also become graphite with no barrier, which may be too easy, the precursor alone first goes on depositing at 500 °C in rev-vdW-DF2. Only bare C atoms and chains become graphite, so any other fragments can jam the face, and delay that by over 100 K.", "rev-vdW-DF2": 323.0, "r²SCAN+rVV10": 323.0, "optB88-vdW": 323.0}, {"member": "Zr(CH3O)(MeCp)2(CH3)", "note": "None up to 923 K in RPBE. Perhaps lower in rev-vdW-DF2, r²SCAN+rVV10 and optB88-vdW. With shared crowding, 398 K. The precursor's carbon has no sink in the model's main runs, so any that stays shuts the face, and limits the growth by assumption. A lack of deposition by the precursor alone, or a window's upper end, is therefore no sign that it's stable. In the other limit, if its carbon can also become graphite with no barrier, which may be too easy, the precursor alone first goes on depositing at 500 °C in rev-vdW-DF2. Only bare C atoms and chains become graphite, so any other fragments can jam the face, and delay that by over 100 K.", "rev-vdW-DF2": 323.0, "r²SCAN+rVV10": 323.0, "optB88-vdW": 323.0}, {"member": "Zr(N(CH3)2)3Cp", "note": "None up to 923 K in RPBE. Perhaps lower in rev-vdW-DF2. With shared crowding, 373 K. The precursor's carbon has no sink in the model's main runs, so any that stays shuts the face, and limits the growth by assumption. A lack of deposition by the precursor alone, or a window's upper end, is therefore no sign that it's stable. In the other limit, if its carbon can also become graphite with no barrier, which may be too easy, the precursor alone still stops up to 650 °C in rev-vdW-DF2. Other residues, or fragments that don't reach bare C, can still shut the face, so that is no sign of stability either.", "rev-vdW-DF2": 323.0, "r²SCAN+rVV10": 348.0, "optB88-vdW": 348.0}, {"member": "Zr(N(CH3)2)4", "note": "None up to 923 K in RPBE. Perhaps lower in rev-vdW-DF2, r²SCAN+rVV10 and optB88-vdW. Any metal from the precursor by itself grows at this compound face's rates, though it would soon cover the face, so such growth may be false. The precursor's carbon has no sink in the model's main runs, so any that stays shuts the face, and limits the growth by assumption. A lack of deposition by the precursor alone, or a window's upper end, is therefore no sign that it's stable. In the other limit, if its carbon can also become graphite with no barrier, which may be too easy, the precursor alone first goes on depositing at 225 °C in rev-vdW-DF2. Only bare C atoms and chains become graphite, so any other fragments can jam the face, and delay that by over 100 K. Near or below the simulated amounts of N*, DFT's layers rebuild the face or react, so their saturation is unsure, and a real face may go on reacting.", "rev-vdW-DF2": 323.0, "r²SCAN+rVV10": 323.0, "optB88-vdW": 323.0}, {"member": "ZrCp2Cl2", "note": "None up to 923 K in RPBE. Perhaps lower in rev-vdW-DF2, r²SCAN+rVV10 and optB88-vdW. The precursor's carbon has no sink in the model's main runs, so any that stays shuts the face, and limits the growth by assumption. A lack of deposition by the precursor alone, or a window's upper end, is therefore no sign that it's stable. In the other limit, if its carbon can also become graphite with no barrier, which may be too easy, the precursor alone first goes on depositing at 400 °C in rev-vdW-DF2. Only bare C atoms and chains become graphite, so any other fragments can jam the face, and delay that by over 100 K.", "rev-vdW-DF2": 323.0, "r²SCAN+rVV10": 323.0, "optB88-vdW": 323.0}, {"member": "ZrCpCl3", "note": "None up to 923 K in RPBE. With shared crowding, 648 K. The precursor's carbon has no sink in the model's main runs, so any that stays shuts the face, and limits the growth by assumption. A lack of deposition by the precursor alone, or a window's upper end, is therefore no sign that it's stable. In the other limit, if its carbon can also become graphite with no barrier, which may be too easy, the precursor alone first goes on depositing at 450 °C in rev-vdW-DF2. Only bare C atoms and chains become graphite, so any other fragments can jam the face, and delay that by over 100 K. Near or below the simulated amounts of Cl*, DFT's layers rebuild the face or react, so their saturation is unsure, and a real face may go on reacting.", "rev-vdW-DF2": 623.0, "r²SCAN+rVV10": 673.0, "optB88-vdW": 623.0}], "agreement": {"all methods": {"on_each_member's_sign": {"agree": 6, "disagree": 0}, "on_each_pair's_order": {"agree": 5, "disagree": 0, "too_close_to_tell": 10}}, "r²SCAN+rVV10 against rev-vdW-DF2": {"on_each_member's_sign": {"agree": 6, "disagree": 0}, "on_each_pair's_order": {"agree": 5, "disagree": 0, "too_close_to_tell": 10}, "mean_difference": 12.5, "mean_absolute_difference_as_percent_of_the_mean_size": 3.4, "mean_absolute_difference_in_changes_between_members_as_percent_of_their_mean_size": 21.7}, "optB88-vdW against rev-vdW-DF2": {"on_each_member's_sign": {"agree": 6, "disagree": 0}, "on_each_pair's_order": {"agree": 5, "disagree": 0, "too_close_to_tell": 10}, "mean_difference": 4.17, "mean_absolute_difference_as_percent_of_the_mean_size": 1.1, "mean_absolute_difference_in_changes_between_members_as_percent_of_their_mean_size": 8.3}}}, {"quantity": "the lowest temperature at which the precursor by itself goes on depositing if its carbon can also become graphite with no barrier, in K", "methods_and_checks": ["Our own mean-field simulations of thermal ALD on one face of the film, every 25 °C from 50 to 650 °C, with rate constants from plane-wave DFT: rev-vdW-DF2's structures and vibrations, and each functional's single points. Doses are 10 Pa of the precursor for 2 s and 100 Pa of each co-reactant for 10 s. optB88-vdW is close kin to rev-vdW-DF2, and RPBE has no dispersion, which can give a molecule a false barrier to landing. The model has only the film's own surface and buries free carbon only where a quantity says so, so it can miss the decomposition that ends a real window. It assumes that by-products never return, so that an uphill cycle can run, that a dose of Si or B limits itself, and that just one layer of a compound film can react in a cycle, and mixes freely. It also assumes that H and a co-reactant's own species don't crowd the precursor's, though in DFT's layers they do. Many windows rest on that, so a note gives rev-vdW-DF2's value with shared crowding where it differs. Each cycle has its own list of steps, whose choice can change a carbon-bearing precursor's growth hundreds of times, and decide whether there is any. A full layer can jam, since a step's products need their whole size in it, which can give a false lack of growth. Growth can be very sensitive to those sizes: making one residue 7% smaller cut one cycle's a hundredfold, and giving fragments that differ only in H their own sizes, in place of one, moved some onsets by over 200 K, in several functionals alike. Growth counts as the film's where it's near its composition, the precursor doesn't go on depositing with its residues, and no one foreign solid stays favoured, with over one atom a nm² of its foreign elements on the face, through all the doses (in unlimited growth, the precursor's) of the last cycle, or of most of the last ones where they swing. One usually is after some dose, so a real film may be impure. Growth doesn't count as self-limited where a longer dose of the precursor, or of a co-reactant with Al or Zn, was found to raise the deposit steeply, to several layers. All four functionals put every checked deposition from a halide, a carbonyl or RuO4 too far uphill, by about half of its enthalpy's mean size, so a lack of growth, or etching, may be false even where they agree. This model missed our pass mark against published processes (70% of each outcome right, and temperatures within 50 K, better than guessing their median and 75% in order). So did an earlier version, whose cases guided its changes. It ran at its own doses, on flat faces, and is fitted to no case, but wasn't built blind to any. Growth counted, self-limited or not, at any temperature that the paper tried, unless one foreign solid stayed favoured. The figures are rev-vdW-DF2's. Its new cases are too few for a pass. Of 6 processes that grew the metal, it grew it in 3, but all of those are just old cases with one more dose. In 6 that grew an oxide or a nitride, it grew no metal, but nothing else either. For 7 precursors, its temperatures of decomposition were a mean 219 K from the published ones (42% of the absolute temperature; +162 K with its sign), or 120 K (23%; +40 K) if their carbon can become graphite, against 85 K for guessing their median. Many of the published ones are only upper bounds, and one is disputed. On the old cases, which are no test of the changes, it grew the metal in 19 of the 24 that did (RPBE in 4, and rev-vdW-DF2 in 2 if every adsorbate crowds every other), and wrongly in 3 of the 11 that didn't. It was off by 78 K (16%; +58 K) in 18 lowest reported temperatures of growth, against 47 K for guessing, and by 267 K (50%; +255 K) in 8 of decomposition, or 126 K (24%; +37 K) with graphite, against 86 K. Temperatures outside 50 to 650 °C count as those ends, and without graphite 9 of the 15 precursors didn't decompose below 650 °C. Most of the processes that grew the metal burn the ligands of Ru, Rh or Ir, and none confirms the model's growth from a chloride, or of a silicide or an aluminide. The model also missed our pass mark on published processes for Co, Cu, Ni, Pt, W and four nitrides, with no silicide or aluminide among them. They were listed beforehand, but the model was then changed after runs on closely related cycles, and a few weren't calculated. In rev-vdW-DF2 it grew the metal in 13 of 15 that did (7 if every adsorbate crowds every other, and 4 in RPBE), though two of those were only a Cu precursor's own decomposition. The count stayed at 13 until more of nitrogen's steps were added, which made it 14, but that came after these results had been seen, so the gain is no test. It grew the metal in just 2 of 12 more that had been set aside as poorer tests. It grew a conducting nitride in 2 of 10 that did, and only from 450 °C. Of 28 that gave an oxide, another nitride or nothing, it wrongly grew the conductor in 11 (4 with that crowding), and nothing in 14. With O₂ or O₃ as the only co-reactant, all 12 processes of Co, Cu, Ni and W really gave oxides, but it gave the metal in 7. It was off by a mean 122 K (23% of the absolute temperature; +89 K with its sign) in 11 lowest reported temperatures of growth, most of all on the nitrides, against 79 K for guessing their median. In 11 temperatures of decomposition, many only bounds and none on Cu or Ni, it was off by 264 K (51%; +264 K), or 135 K (26%; +84 K) with graphite, against 66 K. Those figures count as 650 °C the 2 that didn't grow below that, and the 7 that didn't decompose (1 with graphite)."], "members": [{"member": "Zr(CH3)2Cp2", "note": "No temperature can be given in RPBE. The precursor's carbon has no sink in the model's main runs, so any that stays shuts the face, and limits the growth by assumption. A lack of deposition by the precursor alone, or a window's upper end, is therefore no sign that it's stable. In the other limit, if its carbon can also become graphite with no barrier, which may be too easy, the precursor alone first goes on depositing at 500 °C in rev-vdW-DF2. Only bare C atoms and chains become graphite, so any other fragments can jam the face, and delay that by over 100 K.", "rev-vdW-DF2": 773.0, "r²SCAN+rVV10": 798.0, "optB88-vdW": 748.0}, {"member": "Zr(CH3O)(MeCp)2(CH3)", "note": "No temperature can be given in RPBE. With shared crowding, 798 K. The precursor's carbon has no sink in the model's main runs, so any that stays shuts the face, and limits the growth by assumption. A lack of deposition by the precursor alone, or a window's upper end, is therefore no sign that it's stable. In the other limit, if its carbon can also become graphite with no barrier, which may be too easy, the precursor alone first goes on depositing at 500 °C in rev-vdW-DF2. Only bare C atoms and chains become graphite, so any other fragments can jam the face, and delay that by over 100 K.", "rev-vdW-DF2": 773.0, "r²SCAN+rVV10": 848.0, "optB88-vdW": 798.0}, {"member": "Zr(N(CH3)2)3Cp", "note": "No temperature can be given in rev-vdW-DF2 and RPBE. The precursor's carbon has no sink in the model's main runs, so any that stays shuts the face, and limits the growth by assumption. A lack of deposition by the precursor alone, or a window's upper end, is therefore no sign that it's stable. In the other limit, if its carbon can also become graphite with no barrier, which may be too easy, the precursor alone still stops up to 650 °C in rev-vdW-DF2. Other residues, or fragments that don't reach bare C, can still shut the face, so that is no sign of stability either.", "r²SCAN+rVV10": 823.0, "optB88-vdW": 748.0}, {"member": "Zr(N(CH3)2)4", "note": "No temperature can be given in RPBE. With shared crowding, 748 K. Any metal from the precursor by itself grows at this compound face's rates, though it would soon cover the face, so such growth may be false. The precursor's carbon has no sink in the model's main runs, so any that stays shuts the face, and limits the growth by assumption. A lack of deposition by the precursor alone, or a window's upper end, is therefore no sign that it's stable. In the other limit, if its carbon can also become graphite with no barrier, which may be too easy, the precursor alone first goes on depositing at 225 °C in rev-vdW-DF2. Only bare C atoms and chains become graphite, so any other fragments can jam the face, and delay that by over 100 K. Near or below the simulated amounts of N*, DFT's layers rebuild the face or react, so their saturation is unsure, and a real face may go on reacting.", "rev-vdW-DF2": 498.0, "r²SCAN+rVV10": 548.0, "optB88-vdW": 498.0}, {"member": "ZrCp2Cl2", "note": "No temperature can be given in RPBE. The precursor's carbon has no sink in the model's main runs, so any that stays shuts the face, and limits the growth by assumption. A lack of deposition by the precursor alone, or a window's upper end, is therefore no sign that it's stable. In the other limit, if its carbon can also become graphite with no barrier, which may be too easy, the precursor alone first goes on depositing at 400 °C in rev-vdW-DF2. Only bare C atoms and chains become graphite, so any other fragments can jam the face, and delay that by over 100 K.", "rev-vdW-DF2": 673.0, "r²SCAN+rVV10": 723.0, "optB88-vdW": 673.0}, {"member": "ZrCpCl3", "note": "No temperature can be given in RPBE. With shared crowding, 748 K. The precursor's carbon has no sink in the model's main runs, so any that stays shuts the face, and limits the growth by assumption. A lack of deposition by the precursor alone, or a window's upper end, is therefore no sign that it's stable. In the other limit, if its carbon can also become graphite with no barrier, which may be too easy, the precursor alone first goes on depositing at 450 °C in rev-vdW-DF2. Only bare C atoms and chains become graphite, so any other fragments can jam the face, and delay that by over 100 K. Near or below the simulated amounts of Cl*, DFT's layers rebuild the face or react, so their saturation is unsure, and a real face may go on reacting.", "rev-vdW-DF2": 723.0, "r²SCAN+rVV10": 773.0, "optB88-vdW": 698.0}], "agreement": {"all methods": {"on_each_member's_sign": {"agree": 6, "disagree": 0}, "on_each_pair's_order": {"agree": 10, "disagree": 0, "too_close_to_tell": 5}}, "optB88-vdW against r²SCAN+rVV10": {"on_each_member's_sign": {"agree": 6, "disagree": 0}, "on_each_pair's_order": {"agree": 11, "disagree": 0, "too_close_to_tell": 4}, "mean_difference": -58.3, "mean_absolute_difference_as_percent_of_the_mean_size": 7.8, "mean_absolute_difference_in_changes_between_members_as_percent_of_their_mean_size": 11.0}, "rev-vdW-DF2 against r²SCAN+rVV10": {"on_each_member's_sign": {"agree": 5, "disagree": 0}, "on_each_pair's_order": {"agree": 8, "disagree": 0, "too_close_to_tell": 2}, "mean_difference": -50.0, "mean_absolute_difference_as_percent_of_the_mean_size": 6.8, "mean_absolute_difference_in_changes_between_members_as_percent_of_their_mean_size": 14.8}}}, {"quantity": "the width of the film's window of self-limited growth up to 400 °C, in K (25 for each temperature in it)", "methods_and_checks": ["Our own mean-field simulations of thermal ALD on one face of the film, every 25 °C from 50 to 650 °C, with rate constants from plane-wave DFT: rev-vdW-DF2's structures and vibrations, and each functional's single points. Doses are 10 Pa of the precursor for 2 s and 100 Pa of each co-reactant for 10 s. optB88-vdW is close kin to rev-vdW-DF2, and RPBE has no dispersion, which can give a molecule a false barrier to landing. The model has only the film's own surface and buries free carbon only where a quantity says so, so it can miss the decomposition that ends a real window. It assumes that by-products never return, so that an uphill cycle can run, that a dose of Si or B limits itself, and that just one layer of a compound film can react in a cycle, and mixes freely. It also assumes that H and a co-reactant's own species don't crowd the precursor's, though in DFT's layers they do. Many windows rest on that, so a note gives rev-vdW-DF2's value with shared crowding where it differs. Each cycle has its own list of steps, whose choice can change a carbon-bearing precursor's growth hundreds of times, and decide whether there is any. A full layer can jam, since a step's products need their whole size in it, which can give a false lack of growth. Growth can be very sensitive to those sizes: making one residue 7% smaller cut one cycle's a hundredfold, and giving fragments that differ only in H their own sizes, in place of one, moved some onsets by over 200 K, in several functionals alike. Growth counts as the film's where it's near its composition, the precursor doesn't go on depositing with its residues, and no one foreign solid stays favoured, with over one atom a nm² of its foreign elements on the face, through all the doses (in unlimited growth, the precursor's) of the last cycle, or of most of the last ones where they swing. One usually is after some dose, so a real film may be impure. Growth doesn't count as self-limited where a longer dose of the precursor, or of a co-reactant with Al or Zn, was found to raise the deposit steeply, to several layers. All four functionals put every checked deposition from a halide, a carbonyl or RuO4 too far uphill, by about half of its enthalpy's mean size, so a lack of growth, or etching, may be false even where they agree. This model missed our pass mark against published processes (70% of each outcome right, and temperatures within 50 K, better than guessing their median and 75% in order). So did an earlier version, whose cases guided its changes. It ran at its own doses, on flat faces, and is fitted to no case, but wasn't built blind to any. Growth counted, self-limited or not, at any temperature that the paper tried, unless one foreign solid stayed favoured. The figures are rev-vdW-DF2's. Its new cases are too few for a pass. Of 6 processes that grew the metal, it grew it in 3, but all of those are just old cases with one more dose. In 6 that grew an oxide or a nitride, it grew no metal, but nothing else either. For 7 precursors, its temperatures of decomposition were a mean 219 K from the published ones (42% of the absolute temperature; +162 K with its sign), or 120 K (23%; +40 K) if their carbon can become graphite, against 85 K for guessing their median. Many of the published ones are only upper bounds, and one is disputed. On the old cases, which are no test of the changes, it grew the metal in 19 of the 24 that did (RPBE in 4, and rev-vdW-DF2 in 2 if every adsorbate crowds every other), and wrongly in 3 of the 11 that didn't. It was off by 78 K (16%; +58 K) in 18 lowest reported temperatures of growth, against 47 K for guessing, and by 267 K (50%; +255 K) in 8 of decomposition, or 126 K (24%; +37 K) with graphite, against 86 K. Temperatures outside 50 to 650 °C count as those ends, and without graphite 9 of the 15 precursors didn't decompose below 650 °C. Most of the processes that grew the metal burn the ligands of Ru, Rh or Ir, and none confirms the model's growth from a chloride, or of a silicide or an aluminide. The model also missed our pass mark on published processes for Co, Cu, Ni, Pt, W and four nitrides, with no silicide or aluminide among them. They were listed beforehand, but the model was then changed after runs on closely related cycles, and a few weren't calculated. In rev-vdW-DF2 it grew the metal in 13 of 15 that did (7 if every adsorbate crowds every other, and 4 in RPBE), though two of those were only a Cu precursor's own decomposition. The count stayed at 13 until more of nitrogen's steps were added, which made it 14, but that came after these results had been seen, so the gain is no test. It grew the metal in just 2 of 12 more that had been set aside as poorer tests. It grew a conducting nitride in 2 of 10 that did, and only from 450 °C. Of 28 that gave an oxide, another nitride or nothing, it wrongly grew the conductor in 11 (4 with that crowding), and nothing in 14. With O₂ or O₃ as the only co-reactant, all 12 processes of Co, Cu, Ni and W really gave oxides, but it gave the metal in 7. It was off by a mean 122 K (23% of the absolute temperature; +89 K with its sign) in 11 lowest reported temperatures of growth, most of all on the nitrides, against 79 K for guessing their median. In 11 temperatures of decomposition, many only bounds and none on Cu or Ni, it was off by 264 K (51%; +264 K), or 135 K (26%; +84 K) with graphite, against 66 K. Those figures count as 650 °C the 2 that didn't grow below that, and the 7 that didn't decompose (1 with graphite)."], "members": [{"member": "Zr(CH3)2Cp2", "note": "The precursor's carbon has no sink in the model's main runs, so any that stays shuts the face, and limits the growth by assumption. A lack of deposition by the precursor alone, or a window's upper end, is therefore no sign that it's stable. In the other limit, if its carbon can also become graphite with no barrier, which may be too easy, the precursor alone first goes on depositing at 500 °C in rev-vdW-DF2. Only bare C atoms and chains become graphite, so any other fragments can jam the face, and delay that by over 100 K. ", "rev-vdW-DF2": 0.0, "r²SCAN+rVV10": 0.0, "optB88-vdW": 0.0, "RPBE": 0.0}, {"member": "Zr(CH3O)(MeCp)2(CH3)", "note": "The precursor's carbon has no sink in the model's main runs, so any that stays shuts the face, and limits the growth by assumption. A lack of deposition by the precursor alone, or a window's upper end, is therefore no sign that it's stable. In the other limit, if its carbon can also become graphite with no barrier, which may be too easy, the precursor alone first goes on depositing at 500 °C in rev-vdW-DF2. Only bare C atoms and chains become graphite, so any other fragments can jam the face, and delay that by over 100 K. ", "rev-vdW-DF2": 0.0, "r²SCAN+rVV10": 0.0, "optB88-vdW": 0.0, "RPBE": 0.0}, {"member": "Zr(N(CH3)2)3Cp", "note": "The precursor's carbon has no sink in the model's main runs, so any that stays shuts the face, and limits the growth by assumption. A lack of deposition by the precursor alone, or a window's upper end, is therefore no sign that it's stable. In the other limit, if its carbon can also become graphite with no barrier, which may be too easy, the precursor alone still stops up to 650 °C in rev-vdW-DF2. Other residues, or fragments that don't reach bare C, can still shut the face, so that is no sign of stability either. ", "rev-vdW-DF2": 0.0, "r²SCAN+rVV10": 0.0, "optB88-vdW": 0.0, "RPBE": 0.0}, {"member": "Zr(N(CH3)2)4", "note": "Any metal from the precursor by itself grows at this compound face's rates, though it would soon cover the face, so such growth may be false. The precursor's carbon has no sink in the model's main runs, so any that stays shuts the face, and limits the growth by assumption. A lack of deposition by the precursor alone, or a window's upper end, is therefore no sign that it's stable. In the other limit, if its carbon can also become graphite with no barrier, which may be too easy, the precursor alone first goes on depositing at 225 °C in rev-vdW-DF2. Only bare C atoms and chains become graphite, so any other fragments can jam the face, and delay that by over 100 K. Growth counts as self-limited at 300 to 375, 450 to 475 and 625 to 650 °C in rev-vdW-DF2; 375 to 550 °C in r²SCAN+rVV10, though it's unlimited at a lower temperature. Only thresholds tell the two apart, so it may still rise in step with the dose. At 225 to 250 °C in rev-vdW-DF2; 250 to 300 °C in r²SCAN+rVV10; 175 and 250 to 275 °C in optB88-vdW the cycles don't settle, but swing, and their mean is given. Such swings need the model's uniform layer, and may not be real. In rev-vdW-DF2 at 275 °C a dose converts or removes nearly all of the main solid in the one layer within reach, so with a deeper reach it might go on. Near or below the simulated amounts of Cl* and N*, DFT's layers rebuild the face or react, so their saturation is unsure, and a real face may go on reacting.", "rev-vdW-DF2": 0.0, "r²SCAN+rVV10": 0.0, "optB88-vdW": 0.0, "RPBE": 0.0}, {"member": "ZrBr4", "rev-vdW-DF2": 0.0, "r²SCAN+rVV10": 0.0, "optB88-vdW": 0.0, "RPBE": 0.0}, {"member": "ZrCl4", "note": "Near or below the simulated amounts of Cl*, DFT's layers rebuild the face or react, so their saturation is unsure, and a real face may go on reacting.", "rev-vdW-DF2": 0.0, "r²SCAN+rVV10": 0.0, "optB88-vdW": 0.0, "RPBE": 0.0}, {"member": "ZrCp2Cl2", "note": "The precursor's carbon has no sink in the model's main runs, so any that stays shuts the face, and limits the growth by assumption. A lack of deposition by the precursor alone, or a window's upper end, is therefore no sign that it's stable. In the other limit, if its carbon can also become graphite with no barrier, which may be too easy, the precursor alone first goes on depositing at 400 °C in rev-vdW-DF2. Only bare C atoms and chains become graphite, so any other fragments can jam the face, and delay that by over 100 K. ", "rev-vdW-DF2": 0.0, "r²SCAN+rVV10": 0.0, "optB88-vdW": 0.0, "RPBE": 0.0}, {"member": "ZrCpCl3", "note": "The precursor's carbon has no sink in the model's main runs, so any that stays shuts the face, and limits the growth by assumption. A lack of deposition by the precursor alone, or a window's upper end, is therefore no sign that it's stable. In the other limit, if its carbon can also become graphite with no barrier, which may be too easy, the precursor alone first goes on depositing at 450 °C in rev-vdW-DF2. Only bare C atoms and chains become graphite, so any other fragments can jam the face, and delay that by over 100 K. Near or below the simulated amounts of Cl*, DFT's layers rebuild the face or react, so their saturation is unsure, and a real face may go on reacting.", "rev-vdW-DF2": 0.0, "r²SCAN+rVV10": 0.0, "optB88-vdW": 0.0, "RPBE": 0.0}, {"member": "ZrF4", "note": "In rev-vdW-DF2 ZrF4's dose is over 10,000 times its vapour pressure at 50 to 225 °C, so it would probably just condense there. The model doesn't let it, so any growth there may be false.", "rev-vdW-DF2": 0.0, "optB88-vdW": 0.0, "RPBE": 0.0}, {"member": "ZrI4", "rev-vdW-DF2": 0.0, "r²SCAN+rVV10": 0.0, "optB88-vdW": 0.0, "RPBE": 0.0}]}]}